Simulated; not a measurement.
{"property": "nucleation of a metal on a surface: a small cluster, flat against heaped", "metal": "Rh", "atoms": 3, "substrate": "TiN(111), with a full layer of O in the places of the next N, and H on one O in three", "series": ["Rh clusters on TiN(111), with a full layer of O in the places of the next N, and H on one O in three, by the number of atoms", "Clusters of 3 atoms on TiN(111), with a full layer of O in the places of the next N, and H on one O in three, by the metal", "Clusters of 3 Rh atoms, by the substrate"], "slab": "The slab was cut from the bulk crystal, with 7 atomic layers, of which 4 are Ti. The lowest 3 are held at the bulk's places. A held layer of O covers its back. Its cell has 112 atoms. The full, ordered layer is an idealised ending.", "method": "Plane-wave PAW DFT, with a dipole correction, a 3×3 k-mesh and 0.15 eV of Gaussian smearing, from which the energies are extrapolated to none. r²SCAN+rVV10 (cutoff 570 eV) chose the structures. RPBE (510 eV) and PBEsol (510 eV) relaxed those again wherever they give a value, with no wider search. All are on r²SCAN+rVV10's lattice. In the DFT code each final energy had a search for lower electronic states with collinear spins, which doesn't try every magnetic order. There is no spin–orbit, zero-point or thermal term, and no vibrations were calculated. The free atom is in each method's lowest state, which needn't be the real atom's.", "search": "The learned potentials PET-MAD-S v1.6.0 and PET-OMat-S v1.0.0 (with D3) and a third one relaxed 370 random, grown and altered starts, and any that split or came within 4.3 Å of its periodic image was dropped. r²SCAN+rVV10 at 450 eV on a 2×2 k-mesh shifted off Γ began to relax 19 of their low structures, and went on with 12, of which 7 had the full settings. A potential also chose some of the relaxations' steps, but every structure here ends on DFT's own forces (at most 0.06 eV/Å, or 0.08 in the other relaxed methods).", "definitions": "A cluster is heaped if an atom sits on top of others, or stands over 1.2 Å above one and clearly further from the slab, so an upright one counts. Any other is called flat, and can be tilted, puckered or even three-dimensional. Either may be a saddle. One under which a bond of the slab has parted counts apart, as reacted. Reactions, alloying and defects weren't searched for. But for their difference, the energies are of the lower of flat and heaped, and a positive binding is a gain.", "known_errors": "This method missed our own marks against measurements. In r²SCAN+rVV10, dimers' binding on metals had a median error of 47% (0.09 eV; always guessing the measured median gives 34%), too strong in 6 of 14, with the right sign in 10 of 11 changes over 0.1 eV. Lone atoms' binding, nearly all on metals, had a median error of 26% (0.53 eV; always guessing the measured median gives 15%), too strong in 21 of 26, with the right sign in 48 of 62 changes over 0.1 eV. Whether the flat cluster of six is the lower gave the observed wetting in 50 of 59 pairs, and wrongly said 'wets' in 9 and 'does not wet' in 0, while guessing that metals alone are wetted gets 50. No nitride, silica or passivated face was among these. A search of twice the effort from another seed, on 25 random pairs of this sort, ended over 0.1 eV lower for 8 of 129 structures and as much higher for 1 (by at most 1.2 eV, or 11% of that one's binding against free atoms). It found 6 forms that the first hadn't, and missed 3. With a denser mesh (and a metal one layer thicker) or a wider sheet, the binding per atom of 12 clusters of four against free atoms moved by at most 0.09 eV (2%). Heaped less flat moved by at most 0.11 eV (10% of its mean size), but for one case whose new search missed the lowest heap, by 2.0 eV.", "doubts": ["Some of these results are doubtful; see the notes after them."], "energies_eV": {"heaped less flat, for the whole cluster (positive if flat is lower)": {"r²SCAN+rVV10": -0.31, "RPBE": -0.91, "PBEsol": -0.12}, "binding per atom, against lone adatoms": {"r²SCAN+rVV10": 0.91, "RPBE": 1.16, "PBEsol": 0.82}, "binding of the last atom, against a lone adatom": {"r²SCAN+rVV10": 1.88, "RPBE": 2.27, "PBEsol": 1.68}, "energy per atom over the bulk metal": {"r²SCAN+rVV10": 3.12, "RPBE": 2.72, "PBEsol": 3.35}, "binding per atom, against free atoms": {"r²SCAN+rVV10": 2.67, "RPBE": 2.27, "PBEsol": 3.33}}, "agreement_on_the_sign": {"heaped less flat, for the whole cluster (positive if flat is lower)": "all 3 methods agree", "binding per atom, against lone adatoms": "all 3 methods agree"}, "changes_of_form": ["The methods' values for the flat cluster are of unlike magnetic states, whose atoms' moments sum to 4.9 μB in r²SCAN+rVV10, 5.0 μB in RPBE and 1.0 μB in PBEsol."], "reacted_over_the_lowest_intact_in_r²SCAN+rVV10_eV": -2.23, "structures_in_r²SCAN+rVV10": {"surface_cell_ang": [[10.35, 0.0], [-5.17, 8.96]], "flat": {"shape": "planar", "raised_atoms": 0, "distances_between_neighbours_ang": [2.38, 2.41, 2.89], "each_atom's_nearest_in_the_slab_ang": ["O 2.18, H 2.24", "O 2.16", "O 2.11, H 2.18"], "heights_over_the_clean_slab's_highest_atom_but_H_ang": [1.87, 1.99, 1.66], "largest_move_of_a_slab_atom_but_H_ang": 0.16, "bader_charge_e": 0.39, "atoms'_Hirshfeld_moments_muB": [1.6, 1.9, 1.4], "moment_of_the_cell_muB": 4.9, "work_function_eV": 4.23, "binding_within_the_cluster_lifted_off_and_frozen_eV": 5.33, "binding_of_that_frozen_cluster_to_the_slab_eV": 2.37, "distance_to_its_periodic_image_ang": 7.5, "atoms_from_its_middle_ang": ["Rh -1.45 -0.65 0.03", "Rh 0.01 1.27 0.15", "Rh 1.43 -0.62 -0.18"], "nearest_slab_atoms_ang": ["O 2.71 -0.78 -1.85", "O 0.01 0.89 -1.98", "O -2.51 -0.77 -1.87", "H -0.01 -2.08 -0.93", "Ti 0.95 -0.68 -2.86", "O 0.03 -2.35 -1.91", "H -2.48 2.12 -0.88", "H 2.59 2.16 -0.88", "O 0.06 3.73 -1.95", "Ti -1.66 0.69 -3.00", "O -2.53 2.24 -1.85"]}, "heaped": {"shape": "planar", "raised_atoms": 1, "distances_between_neighbours_ang": [2.35, 2.35, 2.49], "each_atom's_nearest_in_the_slab_ang": ["O 2.09", "O 2.09", "H 3.63"], "heights_over_the_clean_slab's_highest_atom_but_H_ang": [1.99, 1.99, 3.97], "largest_move_of_a_slab_atom_but_H_ang": 0.05, "bader_charge_e": 0.23, "atoms'_Hirshfeld_moments_muB": [1.5, 1.5, 1.8], "moment_of_the_cell_muB": 4.7, "work_function_eV": 4.17, "binding_within_the_cluster_lifted_off_and_frozen_eV": 5.68, "binding_of_that_frozen_cluster_to_the_slab_eV": 2.33, "distance_to_its_periodic_image_ang": 8.3, "atoms_from_its_middle_ang": ["Rh -0.08 1.24 -0.66", "Rh -0.10 -1.24 -0.66", "Rh 0.18 0.00 1.32"], "nearest_slab_atoms_ang": ["O -0.20 -1.51 -2.73", "O -0.20 1.55 -2.73", "H 2.21 0.02 -1.69", "H -2.61 0.01 -1.69", "O 2.39 0.02 -2.65"]}, "reacted": {"shape": "planar", "distances_between_neighbours_ang": [2.39, 2.43, 2.53], "each_atom's_nearest_in_the_slab_ang": ["O 2.03", "H 1.76, O 2.06", "H 1.55, H 1.66, O 2.21"], "heights_over_the_clean_slab's_highest_atom_but_H_ang": [1.61, 1.44, 2.01], "slab_bonds_parted": {"H–O": 2}, "largest_move_of_a_slab_atom_but_H_ang": 0.29, "bader_charge_e": 0.85, "atoms'_Hirshfeld_moments_muB": [0.7, -0.1, 0.3], "moment_of_the_cell_muB": 1.0, "work_function_eV": 4.57, "distance_to_its_periodic_image_ang": 8.1, "atoms_from_its_middle_ang": ["Rh 0.52 -1.26 -0.08", "Rh -1.41 0.20 -0.25", "Rh 0.90 1.06 0.32"], "nearest_slab_atoms_ang": ["H 1.05 0.89 1.85", "H -0.66 1.40 0.80", "O 0.39 -2.39 -1.75", "O -2.32 -0.87 -1.76", "O 0.57 0.89 -1.86", "Ti -1.31 0.70 -2.59", "O -2.22 2.27 -1.78", "Ti 1.25 -0.79 -2.64", "O 3.03 -0.75 -1.80", "O 3.00 2.23 -1.83"]}}, "lone_adatom": {"binding_against_the_free_atom_eV": {"r²SCAN+rVV10": 1.76, "RPBE": 1.11, "PBEsol": 2.51}, "in_r²SCAN+rVV10": {"each_atom's_nearest_in_the_slab_ang": ["O 2.09, O 2.09, H 2.33"], "heights_over_the_clean_slab's_highest_atom_but_H_ang": [1.3], "largest_move_of_a_slab_atom_but_H_ang": 0.13, "bader_charge_e": 0.24, "atoms'_Hirshfeld_moments_muB": [0.9], "moment_of_the_cell_muB": 0.9, "work_function_eV": 3.45}}, "free_atom's_unpaired_electrons": {"r²SCAN+rVV10": 3.0, "RPBE": 3.0, "PBEsol": 3.0}, "bulk_metal_cohesive_energy_eV": {"r²SCAN+rVV10": 5.79, "RPBE": 4.99, "PBEsol": 6.67}, "clean_slab_in_r²SCAN+rVV10": {"work_function_eV": 3.55}, "other_runs": "Those of the lone adatom, the clean slab and the other references are in this pair's record of two atoms, and each smaller cluster's in its own.", "notes_on_the_results": {"doubts": ["With 1, 2 and 3 Rh a reacted structure lies lower in r²SCAN+rVV10, so the intact ones that the energies use are only metastable."]}, "run_times": ["relaxations with a learned potential, and not DFT, 4 runs (115 atoms): 1 to 16 s each on one shared H100.", "search for a cluster's structures on the learned potential PET-MAD-S v1.6.0 (115 atoms): 1,248 s on 8 vCPUs (AMD EPYC).", "search for a cluster's structures on the learned potential PET-OMat-S v1.0.0 (115 atoms): 410 s on 8 vCPUs (Intel Xeon).", "r²SCAN+rVV10 points of a first look at a cluster, in the DFT code, 6 runs (115 atoms): 135 to 514 s each on 16 vCPUs (AMD EPYC, AMD EPYC 9755, Intel Xeon, Intel Xeon 6975P-C).", "r²SCAN+rVV10 points of a first look at a cluster (first steps chosen on PET-MAD-S v1.6.0, corrected to them), in the DFT code, 6 runs (115 atoms): 199 to 913 s each on 16 vCPUs (AMD EPYC, AMD EPYC 9755, Intel Xeon).", "r²SCAN+rVV10 points of a first look at a cluster (first steps chosen on PET-OMat-S v1.0.0, corrected to them), in the DFT code, 7 runs (115 atoms): 172 to 577 s each on 16 vCPUs (AMD EPYC, AMD EPYC 9755, Intel Xeon).", "r²SCAN+rVV10 points that relax a cluster (first steps chosen on PET-OMat-S v1.0.0, corrected to them), in the DFT code, 5 runs (115 atoms): 433 to 831 s each on 16 vCPUs (AMD EPYC, Intel Xeon, Intel Xeon 6975P-C).", "r²SCAN+rVV10 points that relax a cluster (first steps chosen on PET-MAD-S v1.6.0, corrected to them), in the DFT code, 3 runs (115 atoms): 353 to 608 s each on 16 vCPUs (AMD EPYC 9755, Intel Xeon, Intel Xeon 6975P-C).", "r²SCAN+rVV10 points that relax a cluster, with the search for lower states (first steps chosen on PET-OMat-S v1.0.0, corrected to them), in the DFT code, 2 runs (115 atoms): 1,121 to 2,533 s each on 32 vCPUs (AMD EPYC 9755, Intel Xeon).", "r²SCAN+rVV10 points that relax a cluster, with the search for lower states (first steps chosen on PET-MAD-S v1.6.0, corrected to them), in the DFT code, 4 runs (115 atoms): 1,403 to 2,258 s each on 32 vCPUs (AMD EPYC 9755).", "r²SCAN+rVV10 points that relax a cluster, in the DFT code, 2 runs (115 atoms): 1,377 to 1,881 s each on 16 vCPUs (AMD EPYC 9755, Intel Xeon).", "r²SCAN+rVV10 points that relax a cluster, with the search for lower states, in the DFT code (115 atoms): 1,530 s on 32 vCPUs (Intel Xeon).", "RPBE points that relax a cluster, with the search for lower states (first steps chosen on PET-OMat-S v1.0.0, corrected to them), in the DFT code (115 atoms): 551 s on 32 vCPUs (Intel Xeon).", "PBEsol points that relax a cluster, with the search for lower states (first steps chosen on PET-OMat-S v1.0.0, corrected to them), in the DFT code (115 atoms): 1,549 s on 32 vCPUs (AMD EPYC 9755).", "r²SCAN+rVV10 single points of a cluster lifted off its slab, with the search for lower states, in the DFT code, 2 runs (3 atoms): 214 to 414 s each on 8 vCPUs (AMD EPYC 9755).", "RPBE points that relax a cluster, with the search for lower states (first steps chosen on PET-MAD-S v1.6.0, corrected to them), in the DFT code (115 atoms): 836 s on 32 vCPUs (Intel Xeon).", "PBEsol points that relax a cluster, with the search for lower states (first steps chosen on PET-MAD-S v1.6.0, corrected to them), in the DFT code (115 atoms): 943 s on 32 vCPUs (AMD EPYC 9755)."]}